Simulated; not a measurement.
{"title": "Diffusion of He through CoSi, as an interstitial", "series": ["He in silicides, between the sites", "Light impurities in CoSi, between the sites"], "method": "Plane-wave PAW DFT in VASP 6.6.1, in a neutral periodic cell of the ideal crystal, of fixed size, with no spin–orbit coupling. The supercells have no spin, though PBEsol tested the guest's main structures for a moment. The learned potentials PET-MAD-S 1.6 and PET-OMAD-S 1.0 proposed structures and shaped the optimiser's steps, and give none of the values. r²SCAN relaxed them with quicker settings: a coarse 2×2×2 k-mesh, a smearing of 0.2 eV, a cutoff of 400 eV, and softer PAW datasets, some with fewer semicore shells. Those also gave the guest's force constants, by central differences with the host held still. Its final energies are single points at 500 eV, with the recommended or harder datasets, on a 5×5×5 mesh in the coarse mesh's density (Harris's energy), extrapolated from a smearing of 0.1 eV to none. For those each structure was given any symmetry that it had within 0.1 Å, and stretched to those datasets' lattice, which was relaxed at 800 eV. r²SCAN+rVV10, PBEsol and RPBE gave single points at those structures on the coarse mesh, stretched to each one's own lattice (for r²SCAN+rVV10 only to first order, by the pressure), and take r²SCAN's correction for the mesh and its force constants. Each relaxed its own gases and elements.", "search": "Between them the potentials found 13 forms and tried 95 paths. r²SCAN's runs on those that could matter numbered 37 for single points, 6 for relaxations and 6 for searches for saddles. Each new saddle that converged was followed down to its ends. Twenty random cases were searched again, harder and from another seed but with the same potentials. They gave no path that was over 0.02 eV (1%) lower. The guest may push out a host atom that stays near, but the crystal has no other defect. In a real film, grain boundaries are often much faster than the lattice.", "definitions": "A migration barrier is the highest saddle of the lowest path found on which the guest can travel without end in those directions, over its lowest form. Directions are on the conventional cell's three axes. The diffusivity is a lone interstitial's, from harmonic transition-state theory for each hop found, summed over the crystal's network of them. It counts only the guest's own vibrations, and leaves out the host's, tunnelling, recrossing, expansion, melting and changes of phase. The theory fails where a barrier is under a few kT, and an error of 0.1 eV is 0.75 decades at 400 °C. The activation energy and D₀ are those of the tangent to ln D against 1/kT. The permeability is the interstitials' steady flux times a film's thickness, with 1 bar of each named gas on one side and no guest on the other. It assumes a dilute solution, surfaces in equilibrium with the gases, and that no compound of the guest forms, so under a reactive gas it's only a coefficient, to be scaled down to the guest's real activity. A relaxation volume is the defect's swelling of the crystal at a fixed shape: the rise in the cell's pressure times its volume, over the bulk modulus for an even scaling of the perfect crystal. A free crystal's can differ much where the crystal is anisotropic or its atoms shift under pressure, and a small one even in sign. The strain energy is roughly what the even swelling would release, and hasn't been taken off.", "known_errors": "We found no sound measurement for this sort of guest and host, so these values are unchecked. In tests, a still finer mesh moved barriers by up to 0.04 eV (3%) in eight cases, harder datasets at 600 eV by up to 0.01 eV (1%) in six, and a self-consistent density by as much in five. The fine mesh's own correction can be 0.2 eV (about 10%), so the path that the coarse one chose may not be quite the lowest. The cell's size wasn't tested. Relaxation volumes come from the coarse mesh, and were up to 12% off for five interstitials, and probably about 20% for copper's vacancy, though one doubtful test gave 50%. A hop that seemed to lie well under the highest had only one single point, which can miss its top.", "host": {"name": "CoSi", "structure": "FeSi type", "space_group": "P2_13 (198)", "r²SCAN lattice constants, Å": [4.384, 4.384, 4.384], "r²SCAN bulk modulus, under a uniform stretch with no relaxation, GPa": 252, "supercell": "128 sites, about 12 Å or more from their images", "formation energy, eV per atom": {"r²SCAN": -0.51, "r²SCAN+rVV10": -0.53, "PBEsol": -0.74, "RPBE": -0.56}, "r²SCAN mean Bader charges, e": {"Co": -0.54, "Si": 0.54}}, "traps": "In r²SCAN, the Co vacancy binds this guest by 3.82 eV. In r²SCAN, the Si vacancy binds this guest by 4.00 eV. With vacancies in equilibrium, r²SCAN has at most about 10^-18 of the guests as interstitials at 400 °C. So a measured diffusivity would be that much lower, unless the guest moves faster with vacancies, which wasn't calculated. Such traps lower the effective diffusivity, but not the steady permeation by interstitials.", "values": {"migration barrier in all three dimensions, eV": {"static": {"r²SCAN": 0.27, "r²SCAN+rVV10": 0.28, "PBEsol": 0.27, "RPBE": 0.24}, "with zero-point energies": {"r²SCAN": 0.25, "r²SCAN+rVV10": 0.26, "PBEsol": 0.25, "RPBE": 0.21}}, "agreement": "r²SCAN, r²SCAN+rVV10, PBEsol and RPBE put the lowest static barrier from 0.24 to 0.28 eV, a spread of 15% of r²SCAN's value.", "diffusivity": {"log₁₀ D, with D in m²/s": {"100 °C": {"r²SCAN": -10.7, "r²SCAN+rVV10": -10.9, "PBEsol": -10.7, "RPBE": -9.9}, "400 °C": {"r²SCAN": -9.1, "r²SCAN+rVV10": -9.2, "PBEsol": -9.2, "RPBE": -8.7}, "800 °C": {"r²SCAN": -8.4, "r²SCAN+rVV10": -8.5, "PBEsol": -8.5, "RPBE": -8.2}}, "activation energy at 400 °C, eV": {"r²SCAN": 0.26, "r²SCAN+rVV10": 0.27, "PBEsol": 0.26, "RPBE": 0.2}, "log₁₀ D₀ at 400 °C, with D₀ in m²/s": {"r²SCAN": -7.2, "r²SCAN+rVV10": -7.2, "PBEsol": -7.2, "RPBE": -7.2}}, "log₁₀ of the permeability, in atoms m⁻¹ s⁻¹": {"under He": {"100 °C": {"r²SCAN": -70.3, "r²SCAN+rVV10": -70.8, "PBEsol": -65.5, "RPBE": -66.2}, "400 °C": {"r²SCAN": -32.0, "r²SCAN+rVV10": -32.2, "PBEsol": -29.3, "RPBE": -29.7}, "800 °C": {"r²SCAN": -14.2, "r²SCAN+rVV10": -14.4, "PBEsol": -12.5, "RPBE": -12.8}}}}, "the lowest form, in r²SCAN": {"form": "The guest lies 1.37 Å from the nearest site, which is one of Si.", "guest's nearest atoms' distances, Å": {"Co": [1.64, 1.76], "Si": [1.9]}, "guest's Bader charge, e": -0.14, "guest's Bader volume, Å³": 3.3, "quanta of the guest's vibrations, meV": [62, 70, 82], "relaxation volume, Å³": 8.7, "strain energy of the fixed cell, eV": 0.04, "atoms around the guest (x y z from it, Å)": "Co -1.62 -0.07 -0.22; Co 0.82 -1.07 1.12; Si 1.19 -0.07 -1.47; Si -0.62 2.15 -0.31; Co -0.53 1.21 1.98; Si 1.68 1.26 1.14; Si -0.56 -2.40 -0.27; Si -1.41 -0.97 1.93; Co -0.49 1.17 -2.40; Co 1.67 2.11 -1.14; Si -1.37 -0.96 -2.47; Co 2.98 -0.10 -0.20; Co 1.66 -2.26 -1.14; Si -2.78 1.26 1.11; Si 0.81 -0.14 3.29"}, "the highest saddle for travel in all three dimensions, in r²SCAN": {"on a hop in which": "the guest moves 1.57 Å", "form": "The guest lies 1.23 Å from the nearest site, which is one of Co.", "guest's nearest atoms' distances, Å": {"Co": [1.57], "Si": [1.83]}, "guest's Bader charge, e": -0.17, "guest's Bader volume, Å³": 3.5, "quanta of the guest's vibrations across the path, meV": [79, 100], "relaxation volume, Å³": 10.2, "strain energy of the fixed cell, eV": 0.06, "atoms around the guest (x y z from it, Å)": "Co -1.31 0.59 0.64; Si 1.64 0.52 -0.62; Si -0.11 -1.99 0.53; Si -1.04 -0.42 -1.87; Co 1.22 -0.49 1.82; Co -0.11 1.74 -1.71; Si -0.19 2.61 0.45; Co 2.08 -1.73 -0.40; Si -0.98 -0.42 2.64; Co -2.26 -1.71 -0.40; Co 1.18 -0.43 -2.62; Co -0.12 -2.63 -1.69; Co -0.12 1.73 2.68; Si 2.02 1.76 1.81; Si -3.24 0.40 -0.39; Co 2.09 2.68 -0.42"}, "path": {"about": "These hops can be repeated without end, with any steps between forms that differ by under 0.35 Å, which are taken to have no barrier and aren't listed. Energies here are r²SCAN's with the quicker settings, which can be 0.1 eV or more off, over form A, which is the lowest. A form with no energy wasn't fully relaxed in DFT, and its shape may be a learned potential's.", "forms": {"A": {"energy, eV": 0.0, "form": "The guest lies 1.37 Å from the nearest site, which is one of Si.", "guest's nearest atoms' distances, Å": {"Co": [1.64, 1.76], "Si": [1.9]}}, "B": {"energy, eV": -0.02, "form": "The guest lies 1.66 Å from the nearest site, which is one of Si.", "guest's nearest atoms' distances, Å": {"Si": [1.88, 1.88, 1.88], "Co": [2.09, 2.09, 2.09, 2.4]}}, "C": {"energy, eV": 0.13, "form": "The guest lies 1.51 Å from the nearest site, which is one of Co.", "guest's nearest atoms' distances, Å": {"Co": [1.77], "Si": [1.87, 1.87, 1.87]}}}, "hops": [{"from": "B", "to": "A", "in which": "the guest moves 0.82 Å", "top, eV": 0.05}, {"from": "A", "to": "C", "in which": "the guest moves 1.57 Å", "top, eV": 0.24}, {"from": "C", "to": "A", "in which": "the guest moves 1.57 Å", "top, eV": 0.24}, {"from": "A", "to": "B", "in which": "the guest moves 0.82 Å", "top, eV": 0.05}]}, "run_times": ["a perfect crystal, relaxed in r²SCAN in VASP, 4 runs (2 to 8 atoms): 74 to 259 s each on 32 vCPUs (AMD EPYC, Intel Xeon).", "a perfect crystal, relaxed in PBEsol in VASP, 3 runs (2 to 8 atoms): 35 to 140 s each on 32 vCPUs (AMD EPYC, Intel Xeon).", "a perfect crystal, relaxed in RPBE in VASP, 3 runs (2 to 8 atoms): 33 to 172 s each on 32 vCPUs (AMD EPYC, Intel Xeon).", "a perfect crystal, relaxed in r²SCAN+rVV10 in VASP, 3 runs (2 to 8 atoms): 77 to 322 s each on 32 vCPUs (AMD EPYC, Intel Xeon).", "a reference gas, relaxed in r²SCAN in VASP, with its vibrations (1 atoms): 48 s on 16 vCPUs (AMD EPYC).", "a reference gas, relaxed in PBEsol in VASP, with its vibrations (1 atoms): 33 s on 16 vCPUs (AMD EPYC).", "a reference gas, relaxed in RPBE in VASP, with its vibrations (1 atoms): 43 s on 16 vCPUs (AMD EPYC).", "a reference gas, relaxed in r²SCAN+rVV10 in VASP, with its vibrations (1 atoms): 65 s on 16 vCPUs (AMD EPYC).", "single points in r²SCAN and r²SCAN+rVV10 in VASP, with Bader charges by critic2, and r²SCAN's levels on the fine mesh, 7 runs (128 to 129 atoms): 3,190 to 7,065 s each on 32 vCPUs (AMD EPYC, Intel Xeon).", "a PBEsol single point in VASP, on the coarse mesh, 7 runs (128 to 129 atoms): 656 to 1,468 s each on 16 vCPUs (AMD EPYC, Intel Xeon).", "a RPBE single point in VASP, on the coarse mesh, 7 runs (128 to 129 atoms): 827 to 1,380 s each on 16 vCPUs (AMD EPYC, Intel Xeon).", "a search for forms and paths with the learned potential PET-MAD-S 1.6, which only proposes structures (129 atoms): 1,221 s on 8 vCPUs (AMD EPYC).", "a search for forms and paths with the learned potential PET-OMAD-S 1.0, which only proposes structures (129 atoms): 920 s on 8 vCPUs (AMD EPYC).", "the choice of the next runs, with any further paths from the learned potential PET-MAD-S 1.6, 11 runs: 1 to 748 s each on 4 vCPUs (AMD EPYC, Intel Xeon).", "a r²SCAN single point in VASP, to screen a proposed structure, 37 runs (129 atoms): 782 to 5,238 s each on 16 vCPUs (AMD EPYC, Intel Xeon).", "a r²SCAN relaxation in VASP, with the guest's force constants, 6 runs (129 atoms): 2,436 to 11,778 s each on 32 vCPUs (AMD EPYC, Intel Xeon).", "a r²SCAN search for a saddle in VASP, with the guest's force constants and a descent to its ends, 6 runs (129 atoms): 1,834 to 8,333 s each on 32 vCPUs (AMD EPYC, Intel Xeon).", "PBEsol single points in VASP, with and without spin, 2 runs (129 atoms): 1,565 to 2,977 s each on 16 vCPUs (Intel Xeon)."]}